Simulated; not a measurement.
{"formula": "BaZr3O4F6", "space_group": "Fm-3m", "property": "infrared spectrum", "method": {"name": "r²SCAN, from the harmonic vibrations at Γ and the Born charges", "program": "dft", "known_error": "In our tests of r²SCAN on 200 measured infrared and Raman lines of 41 crystals, half of the frequencies were within 1.6% and nine in ten within 7%, soft ones worst, but no intensity was compared with a measurement."}, "notes": ["Only a few kinds of bond are examined in naming a mode's motion, so it may also stretch others.", "The lines are at their harmonic, transverse frequencies. Stability away from Γ wasn't calculated. Intensities are areas, averaged over directions and for a mole of the formula as it's written. A relative one has the largest as 100, and is null where symmetry forbids the line. Only the main shares of the kinetic energy are given.", "The remaining notes are on the crystal's structure and ground state.", "The gap in r²SCAN is typically 20 to 30% too narrow, by our tests."], "structure": {"cell": {"a": 11.033}, "sites": [["Ba", "8c", 0.25, 0.25, 0.25], ["Zr", "24e", 0.2791, 0, 0], ["O", "32f", 0.3864, 0.3864, 0.3864], ["F", "48h", 0, 0.1645, 0.1645]], "relaxed_in": "r²SCAN", "starting_structure": "a guess, made by putting other elements into another crystal's structure, and relaxing or resizing it with learned potentials"}, "values": {"infrared_active_lines": 7, "strongest_line_cm-1": 362, "its_intensity_km_per_mol": 4793, "total_intensity_km_per_mol": 8877, "highest_polar_longitudinal_frequency_cm-1": 659, "lines": [{"frequency_cm-1": 88, "symmetry": "T2g", "relative_intensity": null, "raman_active": true, "kinetic_energy": "Ba 89%"}, {"frequency_cm-1": 114, "symmetry": "T1u", "relative_intensity": 4, "raman_active": false, "kinetic_energy": "Ba 73%"}, {"frequency_cm-1": 128, "symmetry": "T1g", "relative_intensity": null, "raman_active": false, "kinetic_energy": "Zr 65%, F 29%"}, {"frequency_cm-1": 148, "symmetry": "T2u", "relative_intensity": null, "raman_active": false, "kinetic_energy": "F 90%"}, {"frequency_cm-1": 169, "symmetry": "Eg", "relative_intensity": null, "raman_active": true, "kinetic_energy": "Zr 98%"}, {"frequency_cm-1": 190, "symmetry": "Eu", "relative_intensity": null, "raman_active": false, "kinetic_energy": "F 93%"}, {"frequency_cm-1": 195, "symmetry": "T1g", "relative_intensity": null, "raman_active": false, "kinetic_energy": "F 71%, Zr 26%"}, {"frequency_cm-1": 202, "symmetry": "T1u", "relative_intensity": 52, "raman_active": false, "kinetic_energy": "F 63%, Zr 36%"}, {"frequency_cm-1": 215, "symmetry": "T2u", "relative_intensity": null, "raman_active": false, "kinetic_energy": "Zr 89%"}, {"frequency_cm-1": 227, "symmetry": "T2g", "relative_intensity": null, "raman_active": true, "kinetic_energy": "F 75%, Zr 22%"}, {"frequency_cm-1": 228, "symmetry": "Eg", "relative_intensity": null, "raman_active": true, "kinetic_energy": "F 98%"}, {"frequency_cm-1": 258, "symmetry": "T2g", "relative_intensity": null, "raman_active": true, "kinetic_energy": "Zr 38%, O 36%, F 17%"}, {"frequency_cm-1": 276, "symmetry": "A2g", "relative_intensity": null, "raman_active": false, "kinetic_energy": "F 100%", "motion": "stretches Zr–F"}, {"frequency_cm-1": 292, "symmetry": "T1u", "relative_intensity": 3, "raman_active": false, "kinetic_energy": "F 65%, Zr 31%"}, {"frequency_cm-1": 309, "symmetry": "A1g", "relative_intensity": null, "raman_active": true, "kinetic_energy": "Zr 57%, F 41%"}, {"frequency_cm-1": 318, "symmetry": "T2u", "relative_intensity": null, "raman_active": false, "kinetic_energy": "F 97%", "motion": "stretches Zr–F"}, {"frequency_cm-1": 319, "symmetry": "A2u", "relative_intensity": null, "raman_active": false, "kinetic_energy": "F 56%, O 44%"}, {"frequency_cm-1": 334, "symmetry": "T1u", "relative_intensity": 9, "raman_active": false, "kinetic_energy": "F 49%, Zr 37%"}, {"frequency_cm-1": 342, "symmetry": "T2g", "relative_intensity": null, "raman_active": true, "kinetic_energy": "F 100%"}, {"frequency_cm-1": 353, "symmetry": "T1g", "relative_intensity": null, "raman_active": false, "kinetic_energy": "F 84%, O 16%", "motion": "stretches Zr–F"}, {"frequency_cm-1": 362, "symmetry": "T1u", "relative_intensity": 100, "raman_active": false, "kinetic_energy": "F 57%, Zr 28%, O 15%", "motion": "stretches Zr–F"}, {"frequency_cm-1": 370, "symmetry": "A1g", "relative_intensity": null, "raman_active": true, "kinetic_energy": "F 58%, Zr 42%"}, {"frequency_cm-1": 388, "symmetry": "Eu", "relative_intensity": null, "raman_active": false, "kinetic_energy": "O 93%", "motion": "stretches Zr–O"}, {"frequency_cm-1": 390, "symmetry": "Eg", "relative_intensity": null, "raman_active": true, "kinetic_energy": "F 94%", "motion": "stretches Zr–F"}, {"frequency_cm-1": 401, "symmetry": "T1g", "relative_intensity": null, "raman_active": false, "kinetic_energy": "O 75%, F 16%", "motion": "stretches Zr–O"}, {"frequency_cm-1": 433, "symmetry": "A2u", "relative_intensity": null, "raman_active": false, "kinetic_energy": "O 56%, F 44%"}, {"frequency_cm-1": 441, "symmetry": "T2g", "relative_intensity": null, "raman_active": true, "kinetic_energy": "O 62%, Zr 32%"}, {"frequency_cm-1": 494, "symmetry": "T1u", "relative_intensity": 8, "raman_active": false, "kinetic_energy": "O 71%, F 23%"}, {"frequency_cm-1": 546, "symmetry": "T2g", "relative_intensity": null, "raman_active": true, "kinetic_energy": "O 98%", "motion": "stretches Zr–O"}, {"frequency_cm-1": 573, "symmetry": "T2u", "relative_intensity": null, "raman_active": false, "kinetic_energy": "O 97%", "motion": "stretches Zr–O"}, {"frequency_cm-1": 585, "symmetry": "A1g", "relative_intensity": null, "raman_active": true, "kinetic_energy": "O 98%"}, {"frequency_cm-1": 621, "symmetry": "T1u", "relative_intensity": 9, "raman_active": false, "kinetic_energy": "O 86%", "motion": "stretches Zr–O"}, {"frequency_cm-1": 675, "symmetry": "Eg", "relative_intensity": null, "raman_active": true, "kinetic_energy": "O 90%", "motion": "stretches Zr–O"}]}, "ground_state": {"method": "r²SCAN", "program": "dft", "energy_above_hull_meV_per_atom": 0, "magnetic_order": "none"}, "notes_on_the_results": {"notes": ["By symmetry, the optical modes are 3A1g + 4Eg + 6T2g, seen in Raman spectra alone; 7T1u, seen in infrared spectra alone; and A2g + 2A2u + 2Eu + 4T1g + 4T2u, seen in neither.", "The Born charges, as means over directions and each element's atoms, are 2.89 for Ba, 4.95 for Zr, −2.17 for O and −1.51 for F. A line's dipole needn't follow from the mean Born charges, since their principal values run from −2.81 to −0.79 for F. A flat surface's strongest phonon polariton, at which the permittivity is −1, lies at 544 cm⁻¹."]}, "run_times": {"this_property": ["r²SCAN DFPT Γ-point phonons, permittivity and Born charges with their ground state (28 atoms, 3×3×3 k-mesh, further k-points of its own for the field's response): 51 s on 16 vCPUs (AMD EPYC)."]}}